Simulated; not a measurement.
{"series": "Paramagnetic pairs with a vacancy of B in cubic BN, at the charge -1", "what_changes": "its partner (a small v is a vacancy)", "about": "These values are gathered from the members' own records, and the series may have further members that aren't given here. A pair of members is compared in the methods that have both. The methods disagree on it if two put it in opposite orders, each by more than any stated margin, and it's otherwise too close to tell if one is within that margin. Signs are counted likewise. A percentage is null where the mean size is within the margin. Agreement between methods doesn't show that they're right.", "quantities": [{"quantity": "the principal hyperfine coupling of ¹¹B, for the shell and along the axis where it's largest in HSE06, in MHz", "methods_and_checks": ["These are calculated by DFT in VASP, in HSE06, a dielectric-dependent PBE0, r²SCAN and PBEsol, all at HSE06's static structure, with no spin–orbit coupling. Even in the hybrids, a small isotropic part can be off by tens of per cent or more for that reason, as each record's tests on radicals show. Each cell has one k-point. For the same spin density a coupling goes as 1/S. Against measured couplings, HSE06's median error in size was 7% for nuclei other than transition-metal guests' own, which passed our check, and 39% for those, which missed it: d³ and d⁵ ions were too small, and the d⁷ and d⁸ ions of Co, Ni and Cu too large."], "members": [{"member": "C_B, S = 1/2", "HSE06": -22.6, "DD-PBE0": -21.9, "r²SCAN": -23.4, "PBEsol": -14.1}, {"member": "C_N, S = 1/2"}, {"member": "H_i, S = 1/2", "HSE06": -22.3, "DD-PBE0": -21.7, "r²SCAN": -23.4, "PBEsol": -14.4}, {"member": "Mg_B, S = 1/2", "note": "another state is close", "HSE06": -21.6, "DD-PBE0": -20.8, "r²SCAN": -22.2, "PBEsol": -13.9}, {"member": "O_N, S = 1/2", "HSE06": -21.7, "DD-PBE0": -21.0, "r²SCAN": -22.6, "PBEsol": -13.5}, {"member": "S_N, S = 1/2", "HSE06": -6.17, "DD-PBE0": -6.06, "r²SCAN": -7.03, "PBEsol": -5.01}, {"member": "Si_B, S = 1/2", "HSE06": -24.1, "DD-PBE0": -23.5, "r²SCAN": -26.3, "PBEsol": -15.9}, {"member": "v_N, S = 1/2", "HSE06": -21.5, "DD-PBE0": -20.8, "r²SCAN": -22.5, "PBEsol": -13.6}]}, {"quantity": "the principal hyperfine coupling of ¹⁴N, for the shell and along the axis where it's largest in HSE06, in MHz", "methods_and_checks": ["These are calculated by DFT in VASP, in HSE06, a dielectric-dependent PBE0, r²SCAN and PBEsol, all at HSE06's static structure, with no spin–orbit coupling. Even in the hybrids, a small isotropic part can be off by tens of per cent or more for that reason, as each record's tests on radicals show. Each cell has one k-point. For the same spin density a coupling goes as 1/S. Against measured couplings, HSE06's median error in size was 7% for nuclei other than transition-metal guests' own, which passed our check, and 39% for those, which missed it: d³ and d⁵ ions were too small, and the d⁷ and d⁸ ions of Co, Ni and Cu too large."], "members": [{"member": "C_B, S = 1/2", "HSE06": 126.0, "DD-PBE0": 122.0, "r²SCAN": 129.0, "PBEsol": 83.0}, {"member": "C_N, S = 1/2"}, {"member": "H_i, S = 1/2", "HSE06": 115.0, "DD-PBE0": 112.0, "r²SCAN": 120.0, "PBEsol": 78.3}, {"member": "Mg_B, S = 1/2", "note": "another state is close", "HSE06": 110.0, "DD-PBE0": 107.0, "r²SCAN": 111.0, "PBEsol": 73.6}, {"member": "O_N, S = 1/2", "HSE06": 122.0, "DD-PBE0": 119.0, "r²SCAN": 125.0, "PBEsol": 81.1}, {"member": "S_N, S = 1/2", "HSE06": 42.5, "DD-PBE0": 41.9, "r²SCAN": 44.0, "PBEsol": 34.7}, {"member": "Si_B, S = 1/2", "HSE06": 132.0, "DD-PBE0": 129.0, "r²SCAN": 144.0, "PBEsol": 91.9}, {"member": "v_N, S = 1/2", "HSE06": 124.0, "DD-PBE0": 121.0, "r²SCAN": 128.0, "PBEsol": 84.6}]}]}